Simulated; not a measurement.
{"material": "P6₃/mmc CrSb(0001) on R-3m UO₂F₂(0001)", "family": "metals on semiconductors and insulators", "design": {"substrate": "UO2F2", "film": "CrSb", "fit": 1}, "method": "One abrupt interface between two stoichiometric slabs in vacuum, at 0 K, with the film strained to the substrate. Indices are on the axes of each space group's standard setting. Each crystal was relaxed beforehand in r²SCAN+rVV10 in VASP. The learned potential PET-MAD ranked its faces and endings, and with D3 chose the arrangement, and but for magnetic metals and some other magnets set the film's thinning and inner displacements and each slab's far face, which DFT holds as they are. r²SCAN+rVV10 in our DFT code (PAW, 480 eV, dipole correction) relaxed up to 6 Å on each side of the interface, and the same atoms of each slab alone, for up to three pairs of endings. The values are those of the pair with the highest work of separation less the cost of its two cuts, which is the potential's less what the bare slabs gain in DFT. Band edges are those of the unstrained bulk crystals in HSE06, plus any spin–orbit shift from r²SCAN in VASP, lined up by the atoms' potentials in each slab's middle, and followed to the interface along any field there.", "check_against_measurements": {"summary": "The barriers were compared with published measurements on 249 pairs, whatever face was measured and with a pair's two barriers related by its measured gap, and were 0.45 eV off for electrons and 0.53 for holes (root mean square), with the largest misses on wide gaps. Their differences between two substrates under one metal beat predicting none, though for electrons only narrowly without the gaps of over 5 eV, but those between two metals on one substrate didn't: they were 0.44 eV off against 0.38, though 70% of those measured at 0.2 eV or more had the right sign. The works were compared with those of 62 pairs, mostly from liquid drops on ceramics or glass and then raised by 28% (the median by which the solid metals' calculated surface energies exceed their liquids' measured surface tensions), and were 0.76 J/m² too high on average, most of all on nitrides, SiC and diamond, and their differences were worse than predicting none (1.04 against 0.54 J/m²). The dipole is unchecked. Where two metals' barriers were calculated to differ by 0.65 eV or more, the measured difference was typically a third of that, so a ranking of metals is the calculation's, and may not hold in real contacts. The 25 electron barriers that were calculated at 0.6 eV or less, with 1.5 eV or more for holes, were 0.5 eV too low on average. About a fifth of the library was added after this comparison: most of its magnets, ordered alloys and semimetals, every crystal of over 24 atoms, and those with Pr, Nd or a noble gas. Eleven electron barriers with those metals, seven of them Cr's, were then 0.77 eV off, or 0.43 without Cr on BN, which was 2.2 eV too low. Three more were stopped unfinished.", "properties": {"electron barrier": {"bar": "missed, with an error in a change of substrate of 0.63 eV, against a bar of 0.40 and 1.31 for predicting no change", "least_change_taken_as_resolved": "0.65 eV"}, "hole barrier": {"bar": "missed, with an error in a change of substrate of 0.80 eV, against a bar of 0.40 and 1.71 for predicting no change", "least_change_taken_as_resolved": "0.8 eV"}}, "failed": {"a barrier's change between two metals on one substrate": "an error of 0.44 eV, against a bar of 0.40 and 0.38 for predicting no change", "work of separation": "an error in a change of 1.04 J/m², against a bar of 0.45 and 0.54 for predicting no change"}}, "known_limit": "Against measurements of liquid metals on crystals with a gap, this method's works of separation did worse than predicting no change. They are those of ideal, clean faces, and can be many times the measured ones, above all on diamond, SiC and nitrides.", "warnings": ["r²SCAN often makes a magnetic metal's moments too large, as it may CrSb's.", "Nothing tests how far the two crystals would react in time, or whether this interface could be grown. Other faces, endings or oxygen contents can give very different values."], "substrate": {"formula": "UO2F2", "space_group": "R-3m", "lattice_lengths_A": [4.2, 4.2, 14.822], "face": "(0001)", "cells_in_the_ending": 1, "outer_planes_before_relaxing": "O, UF₂ at 1.8 Å", "on_the_relaxed_bare_face": "each element's outermost atom lies at a depth of 0.0 Å for O, 1.7 Å for F and 1.7 Å for U", "hse06_gap_eV": 4.31, "r2scan_rvv10_gap_without_spin_orbit_coupling_eV": 2.63, "spin_orbit_coupling_included": true, "bare_ionisation_energy_eV": 9.97, "bare_electron_affinity_eV": 5.66}, "film": {"formula": "CrSb", "space_group": "P6_3/mmc", "lattice_lengths_A": [4.161, 4.161, 5.501], "face": "(0001)", "cells_in_the_ending": 1, "outer_planes_before_relaxing": "Cr, Sb at 1.4 Å, Cr at 2.8 Å", "on_the_relaxed_bare_face": "each element's outermost atom lies at a depth of 0.0 Å for Cr and 1.2 Å for Sb", "space_group_note": "The group is that without the spins. The cell was relaxed in a magnetic order of lower symmetry.", "note": "The lattice lengths are the unstrained crystal's, and the bare levels the strained film's.", "bare_work_function_eV": 3.4}, "fit": "1 cell of CrSb(0001) on 1 of UO₂F₂(0001), with [1-210] along [1-210], in 15.3 Å² and 30 atoms; the film is strained by +0.9% and +0.9% in the plane and −1.0% along its normal", "values": {"electron_barrier_eV": 1.1, "hole_barrier_eV": 3.21, "work_of_separation_J_per_m2": 1.74, "shortest_distance_across_A": 1.94, "interface_dipole_eV": -3.36}, "standard_errors": {}, "definitions": {"electron_barrier_eV": "The substrate's conduction edge less the Fermi level.", "hole_barrier_eV": "The Fermi level less the substrate's valence edge.", "work_of_separation_J_per_m2": "The energy to part the interface into two relaxed slabs, with the film still strained.", "shortest_distance_across_A": "The shortest distance between an atom of the substrate and one of the film.", "interface_dipole_eV": "How far joining raises the film's levels against the substrate's, from where a common vacuum level puts them."}, "search": ["the learned potential PET-MAD, with D3's dispersion, relaxed 32 placings of 2 pairs of endings, and has a work of separation of 2.51 J/m² for this one", "UO₂F₂ ends, before relaxing and in one cell of its face, in O, UF₂ at 1.8 Å", "CrSb ends, before relaxing and in one cell of its face, in Cr, Sb at 1.4 Å, Cr at 2.8 Å", "the potential has no spin, and was given V in place of Cr", "in the search, magnetic CrSb kept its bulk's structure throughout"], "other_endings": [], "bonding": "shortest distance across 1.94 Å (Cr–O, the film's atom first); contacts within 1.17 times their covalent radii and 0.7 Å of both atoms' shortest: Cr–O 6.5 per nm² at 1.94 Å", "magnetism": ["bulk CrSb is antiferromagnetic, with 3.4 µB on Cr, which came lowest from 6 collinear starts in VASP's r²SCAN before it was relaxed, by 107 meV for each magnetic atom; longer and non-collinear orders weren't tried, and the real crystal's may differ", "in our DFT code's spheres, which differ from VASP's, its magnetic atoms nearest the interface have 2.9 µB on Cr, against 3.9 µB on Cr at the bare face; inside the slab they have 3.2 µB on Cr", "CrSb's cells are counted as magnetic ones, and its slab's moments needn't cancel", "with spins started as in the bulk, the joined cell has 4.0 µB, and its parts 4.0"], "moments_of_the_structures_atoms_bohr_magnetons": [-0.0, 0.0, 0.0, 0.0, -0.0, -0.0, 0.0, 0.0, 0.0, -0.0, 0.0, -0.0, -0.0, 0.0, -0.0, -0.04, 0.0, 0.45, 0.0, -0.03, -0.3, 3.18, 0.03, -3.25, -0.02, 3.22, 0.0, -3.1, -0.06, 2.94], "structure": {"cell_A": [[4.2, 0.0, 0.0], [-2.1, 3.638, 0.0], [0.0, 0.0, 46.08]], "symbols": "O F U F O O F U F O O F U F O O F U F O Sb Cr Sb Cr Sb Cr Sb Cr Sb Cr", "substrate_atoms": 20, "positions_from_the_learned_potential_A": [[-2.09, 3.62, 6.66], [0.0, 2.41, 8.4], [2.1, 3.63, 8.41], [2.1, 1.2, 8.44], [-2.09, 3.63, 10.17], [-0.0, 2.42, 11.65], [2.1, 1.21, 13.38], [-0.0, 2.42, 13.41], [4.2, 0.0, 13.44], [0.0, 2.42, 15.18], [2.1, 1.21, 16.59], [4.2, 0.0, 18.32], [2.1, 1.21, 18.35], [-0.0, 2.42, 18.38], [2.1, 1.22, 20.11], [-0.0, 0.0, 21.61], [-0.01, 2.44, 23.43], [-0.0, 0.02, 23.37], [2.1, 1.22, 23.46], [-0.0, 0.02, 25.32], [0.01, 2.34, 39.42], [2.11, 3.56, 38.06], [2.11, 1.13, 36.7], [2.11, 3.56, 35.34], [0.01, 2.34, 33.98], [2.11, 3.56, 32.62], [2.11, 1.13, 31.26], [2.11, 3.56, 29.9], [0.01, 2.34, 28.54], [2.11, 3.56, 27.18]], "relaxed_positions_A": [[-2.09, 3.62, 6.66], [0.0, 2.41, 8.4], [2.1, 3.63, 8.41], [2.1, 1.2, 8.44], [-2.09, 3.63, 10.17], [0.0, 2.42, 11.65], [2.1, 1.21, 13.38], [0.0, 2.42, 13.41], [4.2, 0.0, 13.44], [0.0, 2.42, 15.18], [2.1, 1.21, 16.59], [4.2, 0.0, 18.32], [2.1, 1.21, 18.35], [0.0, 2.42, 18.38], [2.1, 1.21, 20.1], [0.0, -0.0, 21.62], [0.0, 2.42, 23.43], [0.0, -0.01, 23.39], [2.1, 1.21, 23.48], [0.0, -0.01, 25.28], [0.01, 2.35, 39.46], [2.11, 3.56, 38.1], [2.11, 1.14, 36.73], [2.11, 3.56, 35.37], [0.01, 2.35, 34.01], [2.11, 3.56, 32.65], [2.11, 1.14, 31.27], [2.11, 3.57, 29.93], [0.01, 2.36, 28.51], [2.11, 3.57, 27.22]], "largest_force_eV_per_A": 0.02}, "run_times": ["structure search with the learned potential PET-MAD and D3 (30 atoms): 86 s on 16 vCPUs (Intel Xeon).", "r²SCAN+rVV10 potentials and edges of a bulk crystal in our DFT code (5 atoms): 5 s on 16 vCPUs (AMD EPYC).", "HSE06 band edges of a bulk crystal in our DFT code (5 atoms): 25 s on 16 vCPUs (AMD EPYC).", "r²SCAN+rVV10 relaxation of a slab in our DFT code, 2 runs (20 to 30 atoms): 120 to 2,645 s each on 16 vCPUs (Intel Xeon).", "r²SCAN+rVV10 single point of a slab in our DFT code, 2 runs (20 to 30 atoms): 81 to 522 s each on 16 vCPUs (Intel Xeon).", "r²SCAN+rVV10 relaxation of a slab in our DFT code (10 atoms): 88 s on 16 vCPUs (Intel Xeon).", "r²SCAN+rVV10 single point of a slab in our DFT code (10 atoms): 46 s on 16 vCPUs (Intel Xeon)."]}